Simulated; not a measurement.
{"material": "amorphous Si₅₃Sr₄₀Sc₇ oxide", "family": "silicate, aluminate and oxynitride glasses", "design": {"Al": 0, "Mg": 0, "Sr": 40, "La": 0, "Y": 0, "Sc": 7, "Ta": 0, "Ti": 0, "nitrogen": 0}, "nominal_atomic_percent": {"Si": 20.66, "Sr": 15.6, "Sc": 2.73, "O": 61.01}, "method": "One small cell of this glass, which a learned potential quenched from the melt. r²SCAN in the DFT code relaxed the atoms without spin, in a cell whose volume the potential had set, and HSE06 was run on the result. A gap lies between a cell's highest filled and lowest empty levels at Γ, so tail and defect states count. The formation energy is from the elements' crystals and O₂ and N₂ molecules, with no correction. The quench is many orders of magnitude faster than any real melt's, and the glass has no hydrogen or pores, so a deposited film may be denser or lighter. This composition may crystallise or unmix when it is really melted.", "check_against_measurements": "None of these values has been checked against measurements.", "atoms_in_the_cell": {"O": 50, "Sc": 2, "Si": 17, "Sr": 13}, "shows_crystalline_order": false, "formation_energy_ev_per_atom": -3.162, "r2scan_gap_ev": 4.398, "hse06_gap_ev": 5.453, "relaxation": {"converged": true, "steps": 7, "energy_change_ev": -0.104, "largest_force_left_ev_per_angstrom": 0.067}, "structure_from_the_learned_potential": {"cubic_cell_side_angstrom": 10.712, "positions_angstrom": {"O": [[2.903, 4.226, 0.991], [6.647, 2.27, 9.429], [5.277, 7.207, 6.709], [8.747, 10.22, 4.643], [3.681, 8.782, 9.369], [2.502, 0.885, 5.773], [9.152, 7.638, 4.116], [7.419, 7.176, 8.803], [8.915, 9.466, 8.825], [6.148, 4.763, 4.833], [6.269, 0.262, 2.933], [4.401, 0.67, 1.112], [6.887, 7.044, 1.827], [0.486, 9.351, 2.502], [1.009, 3.954, 4.74], [0.506, 3.616, 7.246], [5.037, 1.573, 5.505], [3.697, 10.704, 3.625], [6.576, 9.386, 7.51], [4.497, 9.694, 5.911], [4.072, 2.302, 9.094], [10.537, 6.071, 8.313], [7.426, 10.601, 0.048], [9.901, 7.717, 0.883], [3.395, 4.889, 4.669], [9.743, 4.758, 1.683], [10.119, 1.963, 5.573], [4.464, 6.406, 0.915], [0.424, 9.045, 5.553], [1.521, 8.698, 0.148], [10.049, 10.325, 0.327], [1.308, 6.474, 5.615], [0.1, 2.22, 1.843], [9.098, 1.268, 9.092], [6.824, 8.529, 5.038], [8.783, 8.139, 6.691], [4.81, 6.73, 3.482], [9.188, 4.497, 5.537], [1.252, 8.744, 8.232], [8.413, 3.984, 8.617], [0.575, 4.089, 9.885], [1.501, 6.211, 3.171], [8.336, 2.841, 2.844], [5.053, 4.321, 2.546], [4.94, 8.892, 1.967], [2.035, 0.2, 9.363], [2.377, 5.153, 8.205], [5.383, 4.336, 8.039], [5.388, 4.093, 10.701], [8.59, 2.877, 0.328]], "Sc": [[0.335, 7.57, 7.008], [0.489, 7.925, 3.975]], "Si": [[4.876, 5.176, 3.985], [3.967, 0.4, 5.228], [5.689, 8.656, 6.241], [5.325, 7.309, 2.04], [4.795, 10.499, 2.409], [8.281, 2.663, 9.449], [4.373, 4.755, 1.108], [0.819, 4.752, 8.437], [1.804, 5.376, 4.525], [2.173, 9.308, 9.448], [8.471, 8.73, 5.132], [7.863, 8.501, 8.057], [5.322, 3.283, 9.228], [9.512, 3.145, 1.728], [8.823, 10.605, 9.993], [10.444, 3.536, 5.773], [0.136, 9.008, 0.945]], "Sr": [[4.279, 6.546, 8.742], [3.388, 3.201, 6.724], [1.94, 2.173, 0.07], [7.502, 1.627, 4.831], [7.285, 5.377, 6.929], [8.185, 5.413, 3.454], [8.791, 5.841, 10.299], [7.907, 9.25, 2.182], [0.564, 0.337, 7.265], [5.057, 0.009, 9.503], [6.45, 2.155, 1.414], [1.133, 5.838, 0.839], [0.703, 0.795, 3.817]]}}, "structure_relaxed_by_dft": {"cubic_cell_side_angstrom": 10.712, "positions_angstrom": {"O": [[2.909, 4.246, 0.914], [6.608, 2.265, 9.457], [5.269, 7.173, 6.667], [8.75, 10.215, 4.638], [3.671, 8.788, 9.37], [2.539, 0.893, 5.812], [9.195, 7.644, 4.129], [7.47, 7.118, 8.752], [8.881, 9.429, 8.865], [6.124, 4.786, 4.826], [6.271, 0.285, 2.956], [4.393, 0.679, 1.136], [6.864, 7.058, 1.909], [0.476, 9.354, 2.495], [0.992, 3.962, 4.712], [0.533, 3.598, 7.236], [5.076, 1.559, 5.551], [3.705, 0.038, 3.645], [6.585, 9.339, 7.494], [4.522, 9.68, 5.891], [4.038, 2.346, 9.138], [10.523, 6.062, 8.22], [7.383, 10.59, 0.078], [9.923, 7.662, 0.893], [3.379, 4.891, 4.695], [9.761, 4.745, 1.697], [10.18, 1.933, 5.544], [4.45, 6.439, 0.938], [0.503, 9.077, 5.523], [1.508, 8.709, 0.143], [9.995, 10.275, 0.344], [1.271, 6.472, 5.595], [0.088, 2.201, 1.818], [9.058, 1.243, 9.132], [6.848, 8.491, 5.03], [8.833, 8.17, 6.686], [4.746, 6.765, 3.514], [9.179, 4.438, 5.549], [1.245, 8.735, 8.236], [8.42, 3.917, 8.575], [0.508, 4.152, 9.865], [1.516, 6.218, 3.166], [8.341, 2.837, 2.856], [5.007, 4.361, 2.549], [4.95, 8.919, 1.999], [2.024, 0.207, 9.348], [2.372, 5.167, 8.221], [5.392, 4.331, 8.048], [5.4, 4.146, 10.706], [8.559, 2.907, 0.334]], "Sc": [[0.356, 7.582, 6.987], [0.527, 7.94, 3.978]], "Si": [[4.847, 5.21, 3.999], [3.992, 0.407, 5.258], [5.694, 8.621, 6.218], [5.298, 7.334, 2.083], [4.802, 10.524, 2.433], [8.249, 2.643, 9.466], [4.361, 4.792, 1.101], [0.815, 4.766, 8.405], [1.789, 5.379, 4.515], [2.161, 9.316, 9.45], [8.485, 8.727, 5.128], [7.871, 8.469, 8.042], [5.309, 3.304, 9.257], [9.506, 3.142, 1.738], [8.774, 10.578, 10.014], [10.464, 3.508, 5.771], [0.121, 8.978, 0.947]], "Sr": [[4.275, 6.562, 8.708], [3.431, 3.216, 6.738], [1.913, 2.223, 0.014], [7.533, 1.605, 4.851], [7.297, 5.341, 6.915], [8.218, 5.418, 3.461], [8.887, 5.777, 10.221], [7.904, 9.253, 2.187], [0.614, 0.309, 7.218], [5.005, 0.04, 9.518], [6.42, 2.171, 1.444], [1.15, 5.852, 0.851], [0.74, 0.8, 3.778]]}}, "run_times": ["a learned potential's quench at 7 K/ps in LAMMPS, 4 melts to a run, 4 runs (398 to 400 atoms): 2,780 to 4,301 s each on 4 vCPUs (AMD EPYC).", "a learned potential's quench of 6 small cells in LAMMPS (82 atoms): 160 s on 4 vCPUs (AMD EPYC).", "r²SCAN relaxation, 6 runs (77 to 82 atoms): 21 to 58 s each on 16 vCPUs (AMD EPYC).", "r²SCAN single point, 6 runs (77 to 82 atoms): 6 to 9 s each on 16 vCPUs (AMD EPYC).", "HSE06 single point, 6 runs (77 to 82 atoms): 14 to 38 s each on 16 vCPUs (AMD EPYC, Intel Xeon)."]}